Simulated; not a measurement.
{"material": "P-4m2 AlInP₂(100) [zincblende (110)] on F-43m BeSe(100)", "family": "junctions of semiconductors and insulators", "design": {"substrate": "BeSe", "film": "AlInP2", "fit": 1}, "method": "One abrupt interface between two stoichiometric slabs in vacuum, at 0 K, with the film strained to the substrate. Indices are on the axes of each space group's standard setting. Each crystal was relaxed beforehand in r²SCAN+rVV10 in VASP. The learned potential PET-MAD ranked its faces and endings, and with D3 chose the arrangement, and but for magnetic metals and some other magnets set the film's thinning and inner displacements and each slab's far face, which DFT holds as they are. r²SCAN+rVV10 in our DFT code (PAW, 480 eV, dipole correction) relaxed up to 6 Å on each side of the interface, and the same atoms of each slab alone, for up to three pairs of endings. The values are those of the pair with the highest work of separation less the cost of its two cuts, which is the potential's less what the bare slabs gain in DFT. Band edges are those of the unstrained bulk crystals in HSE06, plus any spin–orbit shift from r²SCAN in VASP, lined up by the atoms' potentials in each slab's middle, and followed to the interface along any field there.", "check_against_measurements": {"summary": "The valence offsets were compared with published measurements on 103 pairs, whatever face was measured, and the conduction offsets on 40, many of them derived from measured gaps. They were 0.91 and 0.93 eV off (root mean square). Half of the valence offsets were within 0.38 eV, but 19 missed by over 1 eV, and the worst by 3.9 eV. Sorted afterwards, those with a face that is said to be made neutral by a partly filled plane, or with a warning of a field, did no better than predicting no change, and those with a gap of over 6 eV were about 1.2 eV off. The work and the dipole are unchecked. About a fifth of the library was added after this comparison: most of its magnets, ordered alloys and semimetals, every crystal of over 24 atoms, and those with Pr, Nd or a noble gas.", "properties": {"valence offset": {"bar": "missed, with a mean error in a change of 0.92 eV, against a bar of 0.35 and 1.76 for predicting no change", "least_change_taken_as_resolved": "0.95 eV"}, "conduction offset": {"bar": "missed, with a mean error in a change of 0.70 eV, against a bar of 0.35 and 1.42 for predicting no change", "least_change_taken_as_resolved": "0.95 eV"}}}, "known_limit": "Our DFT code often warns that a k-mesh, which is shifted off Γ, lacks the crystal's symmetry. For 107 bulk crystals with that warning, the HSE06 gaps were within 0.1 eV of VASP's. Its effect on the slabs is untested.", "warnings": ["Under this face, AlInP₂'s ordered cell has planes with unlike shares of In and Al, where a random alloy's are alike. So its bare levels and the values belong to this ordering and ending, and needn't be the alloy's.", "AlInP₂ is a small ordered cell, which stands for a crystal whose mixed atoms are usually disordered. Its gap and band edges may differ from a random one's by a few tenths of an eV.", "Nothing tests how far the two crystals would react in time, or whether this interface could be grown. Other faces, endings or oxygen contents can give very different values."], "caution": "Some of these results are doubtful; see the notes after them.", "substrate": {"formula": "BeSe", "space_group": "F-43m", "lattice_lengths_A": [5.156, 5.156, 5.156], "face": "(100)", "cells_in_the_ending": 2, "outer_planes_before_relaxing": "Se, Be₂ at 1.3 Å, Se₂ at 2.6 Å", "on_the_relaxed_bare_face": "each element's outermost atom lies at a depth of 0.0 Å for Se and 1.5 Å for Be", "hse06_gap_eV": 3.34, "r2scan_rvv10_gap_without_spin_orbit_coupling_eV": 3.06, "spin_orbit_coupling_included": true, "bare_ionisation_energy_eV": 7.63, "bare_electron_affinity_eV": 4.3}, "film": {"formula": "AlInP2", "space_group": "P-4m2", "lattice_lengths_A": [4.0, 4.0, 5.688], "face": "(100)", "cells_in_the_ending": 1, "outer_planes_before_relaxing": "AlP, InP at 2.0 Å", "on_the_relaxed_bare_face": "each element's outermost atom lies at a depth of 0.0 Å for P, 0.7 Å for Al and 2.1 Å for In", "note": "The lattice lengths are the unstrained crystal's, and the bare levels the strained film's.", "hse06_gap_eV": 2.19, "r2scan_rvv10_gap_without_spin_orbit_coupling_eV": 1.84, "spin_orbit_coupling_included": true, "bare_ionisation_energy_eV": 5.88, "bare_electron_affinity_eV": 3.7}, "fit": "6 cells of AlInP₂(100) on 10 of BeSe(100), with [010] along [02-1], in 132.9 Å² and 260 atoms; the film is strained by +1.3% and −3.9% in the plane and +0.5% along its normal", "values": {"valence_offset_eV": 0.95, "conduction_offset_eV": -0.2, "work_of_separation_J_per_m2": 0.7, "shortest_distance_across_A": 2.07, "interface_dipole_eV": -0.8, "alignment": "straddling (type I), with the lower conduction edge in AlInP₂ and the higher valence edge in AlInP₂"}, "standard_errors": {}, "definitions": {"valence_offset_eV": "The film's valence edge less the substrate's.", "conduction_offset_eV": "The film's conduction edge less the substrate's.", "work_of_separation_J_per_m2": "The energy to part the interface into two relaxed slabs, with the film still strained.", "shortest_distance_across_A": "The shortest distance between an atom of the substrate and one of the film.", "interface_dipole_eV": "How far joining raises the film's levels against the substrate's, from where a common vacuum level puts them."}, "search": ["the learned potential PET-MAD, with D3's dispersion, relaxed 64 placings of 4 pairs of endings, and has a work of separation of 0.67 J/m² for this one", "BeSe(100) is made neutral by a partly filled outer plane, and ends, before relaxing and in 2 cells of its face, in Se, Be₂ at 1.3 Å, Se₂ at 2.6 Å", "AlInP₂ ends, before relaxing and in one cell of its face, in AlP, InP at 2.0 Å", "AlInP₂'s indices are on its ordered cell's axes, and its (100) is the (110) face of its parent zincblende"], "other_endings": ["in the same DFT with BeSe ending in Be, Se₂ at 1.3 Å, Be₂ at 2.6 Å, which ranks 0.07 J/m² behind: valence offset +0.59 eV, conduction offset −0.55 eV, dipole +0.20 eV and work of separation 0.52 J/m², with a bare ionisation energy of 6.28 eV for BeSe and P–Be nearest across (its joined cell's furthest atom, of Be, moved 2.16 Å; less sure, for a rearranged joined cell and a rearranged bare slab)", "in the same DFT with AlInP₂ ending in InP, AlP at 2.0 Å, which ranks 0.55 J/m² behind: valence offset +2.02 eV, conduction offset +0.87 eV, dipole +0.11 eV and work of separation 0.15 J/m², with a bare ionisation energy of 5.73 eV for AlInP₂ and P–Se nearest across (its joined cell's furthest atom, of In, moved 0.60 Å)"], "bonding": "shortest distance across 2.07 Å (P–Be, the film's atom first); contacts within 1.17 times their covalent radii and 0.7 Å of both atoms' shortest: P–Be 3.0 per nm² at 2.07–2.30 Å, P–Se 0.8 per nm² at 2.30 Å, Al–Se 3.8 per nm² at 2.34–2.78 Å", "structure": {"cell_A": [[-3.645, 10.936, 0.0], [-10.936, -3.645, 0.0], [0.0, 0.0, 51.2]], "symbols": "Se Be Be Se Se Be Be Se Se Be Be Se Se Be Be Se Se Be Be Se Se Be Be Se Se Be Be Se Se Be Be Se Se Be Be Se Se Be Be Se Se Be Be Se Se Be Be Se Se Be Be Se Se Be Be Se Se Be Be Se Se Be Be Se Se Be Be Se Se Be Be Se Se Be Be Se Se Be Be Se Se Be Be Se Se Be Be Se Se Be Be Se Se Be Be Se Se Be Be Se Se Be Be Se Se Be Be Se Se Be Be Se Se Be Be Se Se Be Be Se Se Be Be Se Se Be Be Se Se Be Be Se Se Be Be Se Se Be Be Se In P Al P In P Al P In P Al P In P Al P In P Al P In P Al P In P Al P In P Al P In P Al P In P Al P In P Al P In P Al P In P Al P In P Al P In P Al P In P Al P In P Al P In P Al P In P Al P In P Al P In P Al P In P Al P In P Al P In P Al P In P Al P In P Al P In P Al P In P Al P In P Al P In P Al P", "substrate_atoms": 140, "positions_from_the_learned_potential_A": [[-9.12, 3.64, 6.74], [-10.47, 3.64, 8.29], [-7.77, 3.64, 8.29], [-7.29, 5.47, 9.45], [-7.29, 1.82, 9.45], [-9.12, 5.49, 10.75], [-9.12, 1.8, 10.74], [-9.11, 3.64, 12.02], [-5.47, 3.65, 12.04], [-10.94, 3.65, 13.31], [-7.29, 3.65, 13.31], [-7.29, 5.47, 14.6], [-7.29, 1.82, 14.6], [-9.11, 5.47, 15.88], [-9.11, 1.82, 15.88], [-9.11, 3.65, 17.17], [-5.47, 3.65, 17.17], [-10.94, 3.65, 18.46], [-7.29, 3.65, 18.46], [-7.31, 5.46, 19.76], [-7.26, 1.84, 19.76], [-9.15, 5.47, 21.01], [-9.1, 1.87, 20.99], [-9.13, 3.67, 22.36], [-5.29, 3.74, 22.28], [-7.16, 0.51, 23.31], [-7.17, 3.31, 23.2], [-6.38, 2.06, 24.72], [-12.76, 7.29, 6.74], [-14.11, 7.29, 8.29], [-11.42, 7.29, 8.29], [-7.29, -1.82, 9.45], [-10.94, 5.47, 9.45], [-9.12, -1.8, 10.75], [-12.76, 5.44, 10.74], [-12.76, 7.29, 12.02], [-9.11, 7.29, 12.04], [-10.94, -3.65, 13.31], [-10.94, 7.29, 13.31], [-7.29, -1.82, 14.6], [-10.94, 5.47, 14.6], [-9.11, -1.82, 15.88], [-12.76, 5.47, 15.88], [-12.76, 7.29, 17.17], [-9.11, 7.29, 17.17], [-10.94, -3.65, 18.46], [-10.94, 7.29, 18.46], [-7.3, -1.81, 19.73], [-10.97, 5.45, 19.76], [-9.06, -1.76, 21.05], [-12.8, 5.49, 21.01], [-12.67, 7.32, 22.35], [-9.28, 7.28, 22.3], [-11.11, 3.61, 23.53], [-10.97, 7.33, 23.88], [-11.29, 5.35, 24.82], [-1.83, 3.64, 6.74], [-3.18, 3.64, 8.29], [-11.42, -0.0, 8.29], [-10.94, 1.82, 9.45], [-10.94, -1.82, 9.45], [-12.76, 1.85, 10.75], [-1.82, 1.8, 10.74], [-1.82, 3.64, 12.02], [-9.11, -0.0, 12.04], [-3.65, 3.65, 13.31], [-10.94, 0.0, 13.31], [-10.94, 1.82, 14.6], [-10.94, -1.82, 14.6], [-1.82, 5.47, 15.88], [-1.82, 1.82, 15.88], [-1.82, 3.65, 17.17], [-9.11, -0.0, 17.17], [-3.65, 3.65, 18.46], [-10.94, 0.0, 18.46], [-10.95, 1.83, 19.78], [-10.94, -1.83, 19.82], [-1.87, 5.45, 21.04], [-1.86, 1.81, 21.06], [-1.85, 3.6, 22.37], [-9.06, 0.12, 22.34], [-10.87, -3.15, 23.29], [-10.92, 0.12, 23.6], [-10.48, -1.68, 24.74], [-5.47, 7.29, 6.74], [-6.82, 7.29, 8.29], [-4.12, 7.29, 8.29], [-3.65, 9.11, 9.45], [-3.64, 5.47, 9.45], [-5.47, 9.14, 10.75], [-5.47, 5.44, 10.74], [-5.47, 7.29, 12.02], [-12.76, 3.65, 12.04], [-7.29, 7.29, 13.31], [-3.65, 7.29, 13.31], [-3.65, 9.11, 14.6], [-3.65, 5.47, 14.6], [-5.47, 9.11, 15.88], [-5.47, 5.47, 15.88], [-5.47, 7.29, 17.17], [-12.76, 3.65, 17.17], [-7.29, 7.29, 18.46], [-3.65, 7.29, 18.46], [-3.65, 9.14, 19.74], [-3.6, 5.46, 19.69], [-5.45, 9.13, 21.0], [-5.41, 5.45, 20.88], [-5.45, 7.23, 22.18], [-12.94, 3.67, 22.32], [-3.57, 3.43, 23.74], [-3.81, 7.16, 23.62], [-11.21, 1.91, 24.79], [-5.47, -0.0, 6.74], [-6.82, -0.0, 8.29], [-4.12, -0.0, 8.29], [-3.65, 1.82, 9.45], [-7.29, 9.11, 9.45], [-5.47, 1.85, 10.75], [-9.12, 9.09, 10.74], [-5.47, -0.0, 12.02], [-1.82, -0.0, 12.04], [-7.29, -0.0, 13.31], [-3.65, 0.0, 13.31], [-3.65, 1.82, 14.6], [-7.29, 9.11, 14.6], [-5.47, 1.82, 15.88], [-5.47, -1.82, 15.88], [-5.47, 0.0, 17.17], [-1.82, 0.0, 17.17], [-7.29, 0.0, 18.46], [-3.65, 0.0, 18.46], [-3.63, 1.8, 19.76], [-7.3, 9.11, 19.77], [-5.42, 1.74, 21.05], [-5.51, -1.77, 21.02], [-5.35, -0.05, 22.39], [-1.83, -0.15, 22.53], [-7.36, 7.37, 23.11], [-6.29, 9.99, 24.46], [-7.11, 8.08, 25.0], [-10.32, 0.72, 43.85], [-5.57, 0.28, 44.46], [-6.6, -0.06, 42.35], [-8.49, 1.33, 42.29], [-9.94, 0.85, 40.25], [-5.4, 0.34, 40.3], [-6.58, -0.05, 38.27], [-8.47, 1.34, 38.27], [-9.92, 0.87, 36.26], [-5.38, 0.36, 36.26], [-6.58, -0.05, 34.25], [-8.47, 1.34, 34.25], [-9.92, 0.87, 32.25], [-5.38, 0.36, 32.24], [-6.57, -0.05, 30.24], [-8.44, 1.37, 30.29], [-10.06, 0.78, 28.48], [-5.28, 0.36, 28.25], [-6.83, -0.15, 26.58], [-8.79, 0.92, 26.42], [-4.86, 2.54, 43.85], [-11.04, -1.54, 44.46], [-1.13, 1.76, 42.35], [-3.02, 3.15, 42.29], [-4.47, 2.68, 40.25], [-10.87, -1.48, 40.3], [-1.11, 1.77, 38.27], [-3.0, 3.16, 38.27], [-4.45, 2.69, 36.26], [-10.84, -1.46, 36.26], [-1.11, 1.77, 34.25], [-3.0, 3.16, 34.25], [-4.45, 2.69, 32.25], [-10.84, -1.46, 32.24], [-1.18, 1.74, 30.31], [-3.06, 3.16, 30.15], [-4.45, 2.73, 28.02], [-10.91, -1.55, 28.36], [-1.22, 1.89, 26.39], [-3.09, 3.27, 25.88], [-9.11, -2.93, 43.85], [-8.0, 7.57, 44.46], [-9.03, 7.23, 42.35], [-7.28, -2.32, 42.29], [-8.72, -2.79, 40.25], [-7.83, 7.63, 40.3], [-9.01, 7.24, 38.27], [-7.26, -2.31, 38.27], [-8.71, -2.78, 36.26], [-7.81, 7.65, 36.26], [-9.01, 7.24, 34.25], [-7.26, -2.31, 34.25], [-8.71, -2.78, 32.25], [-7.81, 7.65, 32.24], [-9.05, 7.26, 30.3], [-7.3, -2.29, 30.12], [-8.68, -2.71, 27.97], [-7.7, 7.65, 28.41], [-8.91, 7.37, 26.48], [-7.15, -2.38, 25.82], [-3.64, -1.1, 43.85], [-13.47, 5.75, 44.46], [-3.56, 9.05, 42.35], [-1.81, -0.49, 42.29], [-3.25, -0.97, 40.25], [-13.3, 5.81, 40.3], [-3.54, 9.06, 38.27], [-1.79, -0.48, 38.27], [-3.24, -0.96, 36.26], [-13.28, 5.83, 36.26], [-3.54, 9.06, 34.25], [-1.79, -0.48, 34.25], [-3.24, -0.96, 32.25], [-13.28, 5.83, 32.24], [-3.52, 9.04, 30.25], [-1.76, -0.51, 30.27], [-3.17, -0.96, 28.26], [-13.12, 5.85, 28.3], [-3.61, 9.04, 26.57], [-1.72, -0.38, 26.25], [-11.54, 4.37, 43.85], [-6.78, 3.92, 44.46], [-7.81, 3.58, 42.35], [-9.71, 4.98, 42.29], [-11.15, 4.5, 40.25], [-6.62, 3.98, 40.3], [-7.8, 3.59, 38.27], [-9.69, 4.99, 38.27], [-11.14, 4.51, 36.26], [-6.59, 4.0, 36.26], [-7.8, 3.59, 34.25], [-9.69, 4.99, 34.25], [-11.14, 4.51, 32.25], [-6.59, 4.0, 32.24], [-7.76, 3.62, 30.23], [-9.66, 5.0, 30.26], [-11.01, 4.46, 28.22], [-6.64, 3.99, 28.11], [-7.99, 3.04, 26.38], [-9.47, 5.04, 26.21], [-6.07, 6.19, 43.85], [-12.25, 2.1, 44.46], [-2.35, 5.4, 42.35], [-4.24, 6.8, 42.29], [-5.68, 6.32, 40.25], [-12.09, 2.16, 40.3], [-2.33, 5.42, 38.27], [-4.22, 6.81, 38.27], [-5.67, 6.34, 36.26], [-12.06, 2.18, 36.26], [-2.33, 5.42, 34.25], [-4.22, 6.81, 34.25], [-5.67, 6.34, 32.25], [-12.06, 2.18, 32.24], [-2.39, 5.42, 30.28], [-4.27, 6.8, 30.12], [-5.6, 6.31, 27.95], [-12.1, 2.2, 28.34], [-2.14, 5.42, 26.24], [-3.92, 6.89, 25.76]], "relaxed_positions_A": [[-9.12, 3.64, 6.74], [-10.47, 3.64, 8.29], [-7.77, 3.64, 8.29], [-7.29, 5.47, 9.45], [-7.29, 1.82, 9.45], [-9.12, 5.49, 10.75], [-9.12, 1.8, 10.74], [-9.11, 3.64, 12.02], [-5.47, 3.65, 12.04], [-10.94, 3.65, 13.31], [-7.29, 3.65, 13.31], [-7.29, 5.47, 14.6], [-7.29, 1.82, 14.6], [-9.11, 5.47, 15.88], [-9.11, 1.82, 15.88], [-9.11, 3.65, 17.17], [-5.47, 3.65, 17.17], [-10.94, 3.65, 18.46], [-7.29, 3.65, 18.46], [-7.29, 5.47, 19.75], [-7.26, 1.84, 19.75], [-9.13, 5.45, 21.01], [-9.1, 1.83, 21.01], [-9.1, 3.63, 22.36], [-5.31, 3.74, 22.3], [-7.17, 0.41, 23.37], [-7.16, 3.27, 23.25], [-6.29, 1.98, 24.74], [-12.76, 7.29, 6.74], [-14.11, 7.29, 8.29], [-11.42, 7.29, 8.29], [-7.29, -1.82, 9.45], [-10.94, 5.47, 9.45], [-9.12, -1.8, 10.75], [-12.76, 5.44, 10.74], [-12.76, 7.29, 12.02], [-9.11, 7.29, 12.04], [-10.94, -3.65, 13.31], [-10.94, 7.29, 13.31], [-7.29, -1.82, 14.6], [-10.94, 5.47, 14.6], [-9.11, -1.82, 15.88], [-12.76, 5.47, 15.88], [-12.76, 7.29, 17.17], [-9.11, 7.29, 17.17], [-10.94, -3.65, 18.46], [-10.94, 7.29, 18.46], [-7.32, -1.82, 19.73], [-10.94, 5.44, 19.74], [-9.09, -1.81, 21.08], [-12.76, 5.49, 21.04], [-12.69, 7.29, 22.35], [-9.26, 7.27, 22.27], [-11.08, 3.58, 23.52], [-10.99, 7.32, 23.84], [-11.23, 5.33, 24.79], [-1.83, 3.64, 6.74], [-3.18, 3.64, 8.29], [-11.42, -0.0, 8.29], [-10.94, 1.82, 9.45], [-10.94, -1.82, 9.45], [-12.76, 1.85, 10.75], [-1.82, 1.8, 10.74], [-1.82, 3.64, 12.02], [-9.11, -0.0, 12.04], [-3.65, 3.65, 13.31], [-10.94, 0.0, 13.31], [-10.94, 1.82, 14.6], [-10.94, -1.82, 14.6], [-1.82, 5.47, 15.88], [-1.82, 1.82, 15.88], [-1.82, 3.65, 17.17], [-9.11, 0.0, 17.17], [-3.65, 3.65, 18.46], [-10.94, 0.0, 18.46], [-10.95, 1.82, 19.78], [-10.95, -1.83, 19.81], [-1.87, 5.46, 21.08], [-1.84, 1.74, 21.13], [-1.85, 3.58, 22.35], [-9.07, 0.08, 22.35], [-10.8, -3.84, 23.7], [-10.95, -0.0, 23.63], [-10.54, -1.84, 24.71], [-5.47, 7.29, 6.74], [-6.82, 7.29, 8.29], [-4.12, 7.29, 8.29], [-3.65, 9.11, 9.45], [-3.64, 5.47, 9.45], [-5.47, 9.14, 10.75], [-5.47, 5.44, 10.74], [-5.47, 7.29, 12.02], [-12.76, 3.65, 12.04], [-7.29, 7.29, 13.31], [-3.65, 7.29, 13.31], [-3.65, 9.11, 14.6], [-3.65, 5.47, 14.6], [-5.47, 9.11, 15.88], [-5.47, 5.47, 15.88], [-5.47, 7.29, 17.17], [-12.76, 3.65, 17.17], [-7.29, 7.29, 18.46], [-3.65, 7.29, 18.46], [-3.64, 9.14, 19.73], [-3.61, 5.46, 19.7], [-5.46, 9.14, 21.01], [-5.4, 5.49, 20.94], [-5.4, 7.29, 22.21], [-12.91, 3.68, 22.32], [-3.56, 3.47, 23.77], [-3.77, 7.67, 23.77], [-11.27, 1.85, 24.76], [-5.47, -0.0, 6.74], [-6.82, -0.0, 8.29], [-4.12, -0.0, 8.29], [-3.65, 1.82, 9.45], [-7.29, 9.11, 9.45], [-5.47, 1.85, 10.75], [-9.12, 9.09, 10.74], [-5.47, -0.0, 12.02], [-1.82, -0.0, 12.04], [-7.29, 0.0, 13.31], [-3.65, 0.0, 13.31], [-3.65, 1.82, 14.6], [-7.29, 9.11, 14.6], [-5.47, 1.82, 15.88], [-5.47, -1.82, 15.88], [-5.47, 0.0, 17.17], [-1.82, 0.0, 17.17], [-7.29, 0.0, 18.46], [-3.65, 0.0, 18.46], [-3.62, 1.8, 19.76], [-7.3, 9.11, 19.74], [-5.41, 1.75, 21.05], [-5.51, -1.79, 21.01], [-5.37, -0.06, 22.35], [-1.78, -0.14, 22.49], [-7.33, 7.42, 23.07], [-6.37, 10.14, 24.42], [-7.14, 8.18, 24.94], [-10.36, 0.77, 43.78], [-5.6, 0.33, 44.39], [-6.63, -0.01, 42.29], [-8.53, 1.38, 42.22], [-9.97, 0.9, 40.18], [-5.44, 0.39, 40.23], [-6.62, -0.0, 38.21], [-8.51, 1.39, 38.21], [-9.96, 0.92, 36.2], [-5.41, 0.41, 36.2], [-6.62, -0.0, 34.19], [-8.51, 1.39, 34.19], [-9.96, 0.92, 32.18], [-5.41, 0.41, 32.18], [-6.64, -0.01, 30.19], [-8.48, 1.43, 30.23], [-10.1, 0.85, 28.41], [-5.37, 0.39, 28.22], [-6.88, -0.09, 26.51], [-8.86, 0.98, 26.31], [-4.89, 2.59, 43.78], [-11.07, -1.49, 44.39], [-1.17, 1.81, 42.29], [-3.06, 3.2, 42.22], [-4.5, 2.73, 40.18], [-10.91, -1.43, 40.23], [-1.15, 1.82, 38.21], [-3.04, 3.21, 38.21], [-4.49, 2.74, 36.2], [-10.88, -1.41, 36.2], [-1.15, 1.82, 34.19], [-3.04, 3.21, 34.19], [-4.49, 2.74, 32.18], [-10.88, -1.41, 32.18], [-1.21, 1.79, 30.25], [-3.1, 3.21, 30.09], [-4.5, 2.76, 27.98], [-10.92, -1.48, 28.33], [-1.26, 1.91, 26.37], [-3.1, 3.33, 25.87], [-9.15, -2.88, 43.78], [-8.03, 7.62, 44.39], [-9.06, 7.28, 42.29], [-7.31, -2.27, 42.22], [-8.76, -2.74, 40.18], [-7.87, 7.68, 40.23], [-9.05, 7.29, 38.21], [-7.29, -2.25, 38.21], [-8.74, -2.73, 36.2], [-7.84, 7.7, 36.2], [-9.05, 7.29, 34.19], [-7.29, -2.25, 34.19], [-8.74, -2.73, 32.18], [-7.84, 7.7, 32.18], [-9.08, 7.3, 30.23], [-7.35, -2.26, 30.05], [-8.73, -2.7, 27.87], [-7.71, 7.66, 28.36], [-8.91, 7.44, 26.42], [-7.16, -2.32, 25.74], [-3.68, -1.05, 43.78], [-13.5, 5.8, 44.39], [-3.6, 9.1, 42.29], [-1.84, -0.44, 42.22], [-3.29, -0.92, 40.18], [-13.34, 5.86, 40.23], [-3.58, 9.11, 38.21], [-1.82, -0.43, 38.21], [-3.27, -0.91, 36.2], [-13.31, 5.88, 36.2], [-3.58, 9.11, 34.19], [-1.82, -0.43, 34.19], [-3.27, -0.91, 32.18], [-13.31, 5.88, 32.18], [-3.52, 9.12, 30.08], [-1.79, -0.46, 30.22], [-3.25, -0.92, 28.24], [-13.28, 5.9, 27.96], [-3.6, 9.28, 25.86], [-1.92, -0.29, 26.25], [-11.58, 4.42, 43.78], [-6.82, 3.97, 44.39], [-7.85, 3.63, 42.29], [-9.74, 5.03, 42.22], [-11.19, 4.55, 40.18], [-6.65, 4.03, 40.23], [-7.83, 3.64, 38.21], [-9.72, 5.04, 38.21], [-11.17, 4.56, 36.2], [-6.63, 4.05, 36.2], [-7.83, 3.64, 34.19], [-9.72, 5.04, 34.19], [-11.17, 4.56, 32.18], [-6.63, 4.05, 32.18], [-7.81, 3.68, 30.16], [-9.72, 5.05, 30.18], [-11.12, 4.6, 28.13], [-6.65, 4.07, 28.09], [-7.96, 3.07, 26.39], [-9.41, 5.08, 26.18], [-6.11, 6.24, 43.78], [-12.29, 2.15, 44.39], [-2.38, 5.46, 42.29], [-4.27, 6.85, 42.22], [-5.72, 6.37, 40.18], [-12.12, 2.21, 40.23], [-2.37, 5.47, 38.21], [-4.25, 6.86, 38.21], [-5.7, 6.39, 36.2], [-12.1, 2.23, 36.2], [-2.37, 5.47, 34.19], [-4.25, 6.86, 34.19], [-5.7, 6.39, 32.18], [-12.1, 2.23, 32.18], [-2.43, 5.48, 30.21], [-4.31, 6.87, 30.06], [-5.56, 6.39, 27.84], [-12.12, 2.29, 28.29], [-2.22, 5.5, 26.22], [-4.03, 6.92, 25.79]], "largest_force_eV_per_A": 0.068}, "notes_on_the_results": {"warnings": ["BeSe's bare levels, and so the dipole, are those of its partly filled plane, and may be far from a real surface's. So may the line-up, where the crystals hardly bond.", "The joined cell has rearranged, moving an atom of Se in BeSe by 3.3 Å, and another search could end elsewhere."]}, "run_times": ["structure search with the learned potential PET-MAD and D3 (260 atoms): 678 s on 16 vCPUs (AMD EPYC).", "r²SCAN+rVV10 potentials and edges of a bulk crystal in our DFT code, 2 runs (2 to 4 atoms): 5 s each on 16 vCPUs (AMD EPYC, Intel Xeon).", "HSE06 band edges of a bulk crystal in our DFT code, 2 runs (2 to 4 atoms): 7 to 9 s each on 16 vCPUs (AMD EPYC).", "r²SCAN+rVV10 relaxation of a slab in our DFT code, 7 runs (120 to 260 atoms): 83 to 1,885 s each on 16 vCPUs (AMD EPYC, Intel Xeon).", "r²SCAN+rVV10 single point of a slab in our DFT code, 7 runs (120 to 260 atoms): 41 to 309 s each on 16 vCPUs (AMD EPYC, Intel Xeon)."]}